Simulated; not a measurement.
{"formula": "Fr2SiO2(OH)2", "space_group": "P-1", "property": "orbital make-up of the electronic states", "method": {"name": "r²SCAN, with Löwdin's projections of the states", "program": "our DFT code", "known_error": "In our tests on 61 crystals, our DFT code and VASP agreed within 0.05 eV on a centre and 1 point on a share nine times in ten, but another choice of orbitals often changes a share by 10 to 60% of itself, and typically moves a centre by 0.1 eV, or by 0.3 for an early metal's d and 0.7 for a metal's p."}, "notes": ["Our DFT code projects the states on free atoms' orbitals, made orthogonal by Löwdin's method, and our own script averages over energy, so counts and shares are approximate.", "A shell's centre is the mean energy of the middle 80% of its filled states, over all its element's atoms, and its marks are the means around their 10% and 90% points. Its count includes its share of the bonds, so a formally empty shell has one too.", "What a shell has below the lowest energy that is counted, as in the 2s bands of N, O and F, is left out, so its count can be short.", "Energies are from the valence-band top, and states are counted down to −12 eV. A shell may have gaps between its marks, so its centre is a mean and needn't be a level. Weight in a distant band can pull a mark far out, and the centre too.", "The shares of the highest filled and the lowest empty state are means over any states that are degenerate with them. Those within 0.3 eV can differ, since a flatter band nearby can outweigh that state.", "The values leave out spin–orbit coupling.", "The remaining notes are on the crystal's structure and ground state.", "Nearly all the compounds of Fr from which the hull is built are copies of like elements' compounds, so a missing competing phase is likelier than usual.", "The gap in r²SCAN is typically 20 to 30% too narrow, by our tests."], "caution": "Some of these results are doubtful; see the notes after them.", "structure": {"cell": {"a": 6.454, "b": 6.278, "c": 8.034, "alpha": 89.96, "beta": 71.01, "gamma": 90.5}, "sites": [["Fr", "2i", 0.1656, 0.2636, 0.3301], ["Fr", "2i", 0.2157, 0.7547, 0.0092], ["H", "2i", 0.34, 0.6334, 0.5175], ["H", "2i", 0.311, 0.9564, 0.5822], ["Si", "2i", 0.3595, 0.2726, 0.7205], ["O", "2i", 0.2319, 0.0513, 0.678], ["O", "2i", 0.3478, 0.2593, 0.9213], ["O", "2i", 0.3828, 0.7474, 0.4191], ["O", "2i", 0.2444, 0.477, 0.668]], "relaxed_in": "r²SCAN", "starting_structure": "a guess, made by putting other elements into another crystal's structure, with its cell estimated from like compounds, by learned potentials and a fit to DFT's volumes"}, "values": {"filled_shells": {"H 1s": {"electrons_per_atom": 0.4, "centre_eV": -7.0, "lower_mark_eV": -8.1, "upper_mark_eV": -4.1}, "Si 3p": {"electrons_per_atom": 1.0, "centre_eV": -4.01, "lower_mark_eV": -7.3, "upper_mark_eV": -1.0}, "O 2p": {"electrons_per_atom": 5.2, "centre_eV": -2.43, "lower_mark_eV": -6.7, "upper_mark_eV": -0.3}}, "shares_within_0.3_eV_of_the_valence_band_top_percent": {"O 2p": 95, "Si 3p": 1, "the rest": 4}, "shares_within_0.3_eV_of_the_conduction_band_bottom_percent": {"H 1s": 2, "O 2p": 2, "the rest": 96}, "shares_of_the_highest_filled_state_percent": {"O 2p": 95, "Si 3p": 1, "the rest": 4}, "shares_of_the_lowest_empty_state_percent": {"H 1s": 2, "the rest": 97}}, "ground_state": {"method": "r²SCAN", "program": "our DFT code", "energy_above_hull_meV_per_atom": 9, "magnetic_order": "none"}, "notes_on_the_results": {"notes": ["The rest of the states lies in shells that aren't named, such as most elements' outer s, or in no orbital, as between the atoms. At the conduction-band bottom it is so large that the named shells are a poor description. Most metals' empty p shells aren't projected on, so their neighbours' counts and shares take in part of that weight.", "The remaining notes are on the crystal's structure and ground state.", "The crystal's relaxation moved far from the starting structure."]}, "run_times": {"this_property": ["Our DFT code, r²SCAN single point with density of states (18 atoms, 4×4×4 k-mesh, 648-point k-mesh for the density of states): 1.8 min on 16 vCPUs (Intel Xeon)."]}}